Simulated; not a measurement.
{"reaction": "Hf(N(CH3)2)3Cp + SiH4 → Hf(N(CH3)2)3(SiH3) + CpH", "what": "Silylation in the gas: the SiH3 of SiH4 takes the place of Cp on Hf, and that leaves with its H.", "abbreviations": {"CpH": "cyclopentadiene, C5H6", "Cp": "cyclopentadienyl, C5H5"}, "about": "One reaction of two uncharged molecules in the gas. The first is a precursor for atomic layer or chemical vapour deposition, a fragment of one or the product of its earlier exchanges, and the other a co-reactant, etchant, by-product or radical that it may meet. Such reactions run where doses overlap, and are only analogues of those on a surface. The reaction was listed by rule, so the same pair may react faster in another way, and its molecules may never have been made. Each is taken as a monomer, though some, such as BH3 and many of Al's, dimerise. Formulas show which atoms are joined, and no multiple bonds.", "method": {"program": "PySCF 2.15.1, in Gaussian basis sets with density fitting. Elements beyond Kr have scalar-relativistic core potentials, and lighter ones no relativity.", "search": "The learned potential OrbMol-v2 searched each molecule's shapes, conformers and spins. It sought the path from random guesses with the bonds half made, and by drawing the free molecules together, and followed each saddle down on both sides. Isomers of one complex are taken to interconvert freely.", "structures": "The lowest few forms of each molecule and the lowest path's saddles were relaxed in ωB97X-D3(BJ), in def2-TZVP with def2-SVP on C and H. So were that path's intermediates, and the reactants' complex and the deepest one where the potential binds them by over 34 kJ/mol, in one whole spin. That functional also gave the harmonic vibrations (by finite differences), the dipoles, the Mayer bond orders and the Hirshfeld charges, whose free atoms are spherical, spin-restricted Hartree–Fock ones.", "energies": "Single points on those structures in def2-TZVPD, with no counterpoise correction. ωB97M-V is the main method, and each molecule has the spin that is lowest in it. Open shells are unrestricted, and so is a singlet saddle, pair's complex or molecule with a partly filled d shell, where ωB97X-D3(BJ) finds that lower. Those states were tested for stability only in that functional, from which the others start. The d⁰ molecules of Cr, Ru and Os were tested too, unless a doubt says otherwise, but are taken as open shells only where all four functionals prefer that by 8 kJ/mol or more, since exact exchange favours it. Other singlet molecules are restricted and untested. r²SCAN has no exact exchange, and usually puts barriers too low. Spin–orbit coupling is left out, but for the levels of free O, OH and halogen atoms, which are from separate first-order PBE0 runs in our DFT code.", "thermal_terms": "Ideal gases at 1 bar, of rigid rotors with unscaled harmonic vibrations, each in one conformer. The entropy of modes under about 100 cm⁻¹ is damped by Grimme's formula. All the methods share these terms.", "rates": "Transition-state theory from the free reactants over each saddle, with Eckart's tunnelling. That is in series with their meeting, as hard spheres 5 Å across, and with the products' parting, by detailed balance with such a meeting (or for a single product, with its falling apart at kT/h). They're forward rates, in the limit of high pressure, with any complex in a steady state. An error of 10 kJ/mol changes one eightfold at 300 °C. The shared entropies' error can be tenfold too, and isn't in the spread."}, "known_errors": ["Against measurements on small molecules, ωB97M-V missed three of our five marks. Its reaction enthalpies are off by 7 kJ/mol on average (8%) in 27 cases with no transition metal, which passed, and by 20 (24%) in 14 with one, which missed. Its 16 rates of abstraction are off threefold on average, which passed. Its 12 other rates are off twentyfold, and their changes between like cases by 106%, which missed. The worst are its only two of transition metals: Ti(NMe2)4 with NH3 is ten million times too slow, for no known reason, and Fe(CO)4 with H2, which changes spin, 20,000 times too fast. Its 20 activation energies are off by 7 kJ/mol (42%), which missed. In that order CCSD(T), which lacks that Ti case, is off by 6%, 16%, elevenfold, eightfold and 21%. Four more cases have no calculated rate. Nearly all the rates are of silanes and germanes, and none is of Mo, W, Ru, Rh or Ir, nor of an exchange between centres, a silylation, an addition to an oxo or a transfer of O.", "In 47 random cases with a rate, most of them small, a separate search from other random starts gave one over ten times higher in 1 (2%), by 300,000 times, and over ten times lower in 2.", "DFT refines only the potential's lowest saddle for a stage, unless that fails. "], "molecules": {"Hf(N(CH3)2)3Cp": {"spin": "singlet", "reacting_bonds": ["Hf–C 2.51 Å, order 0.35; summed over that group's 5 donor atoms, 1.60"], "charges_e": ["Hf +0.63"], "dipole_D": 0.23, "symmetry_number": 1}, "SiH4": {"spin": "singlet", "reacting_bonds": ["H–Si 1.48 Å, order 0.96"], "dipole_D": 0.0, "symmetry_number": 12}, "Hf(N(CH3)2)3(SiH3)": {"spin": "singlet", "reacting_bonds": ["Hf–Si 2.74 Å, order 0.91"], "charges_e": ["Hf +0.59"], "dipole_D": 3.85, "symmetry_number": 3}, "CpH": {"spin": "singlet", "reacting_bonds": ["H–C 1.11 Å, order 0.92"], "dipole_D": 0.49, "symmetry_number": 2}}, "reaction_enthalpy_at_298_K_kJ_mol": {"ωB97M-V": 169.6, "PW6B95-D3(BJ)": 166.9, "PBE0-D3(BJ)": 150.4, "r²SCAN-D4": 158.6, "range": "19.2 kJ/mol, 12% of their mean size", "signs": "agree"}, "of_which_zero_point_kJ_mol": 3.5, "reaction_entropy_at_298_K_J_mol_K": 44.0, "ωB97M-V_reaction_free_energy_at_1_bar_kJ_mol": {"100 °C": 153.3, "200 °C": 149.3, "300 °C": 145.2, "400 °C": 141.3}, "paths": [{"whole_spin": "singlet", "tries": 176, "path": "The lowest found. A lower one may exist.", "stages": [{"saddle_between": "the reactants' complex and the products' complex, by descents on the potential, whose saddle is like this one", "imaginary_mode_cm-1": "325i", "enthalpy_over_the_free_reactants_at_298_K_kJ_mol": {"ωB97M-V": 247.4, "PW6B95-D3(BJ)": 228.4, "PBE0-D3(BJ)": 217.2, "r²SCAN-D4": 212.3, "range": "35.1 kJ/mol, 16% of their mean size", "signs": "agree"}, "of_which_zero_point_kJ_mol": 1.1, "entropy_at_298_K_J_mol_K": -147.2, "parting": ["Hf–C 2.69 Å, order 0.24; summed over that group's 5 donor atoms, 0.91", "H–Si 2.16 Å, order 0.22"], "forming": ["Hf–Si 2.91 Å, order 0.65", "H–C 1.22 Å, order 0.62"], "other_bonds_between_the_two": ["Hf–H 2.24 Å, order 0.15"], "charge_on_the_first_reactants_atoms_e": 0.25, "structure_Å": "Hf 0.00 0.00 0.00; C 1.78 1.65 -1.97; H 2.51 0.90 -1.63; H 1.79 1.65 -3.08; H 2.14 2.65 -1.64; N 0.47 1.36 -1.45; C -0.52 2.31 -1.92; H -1.53 2.07 -1.54; H -0.58 2.30 -3.03; H -0.30 3.34 -1.60; C 1.95 -2.46 -0.29; H 1.58 -3.47 -0.59; H 1.84 -2.37 0.80; H 3.04 -2.45 -0.53; N 1.23 -1.40 -0.97; C 1.36 -1.54 -2.40; H 2.42 -1.47 -2.74; H 0.80 -0.75 -2.92; H 0.99 -2.52 -2.76; C 0.79 -0.09 3.01; H 1.04 0.84 3.57; H -0.31 -0.21 3.08; H 1.26 -0.94 3.55; N 1.22 -0.02 1.63; C 2.65 0.18 1.54; H 3.22 -0.61 2.06; H 2.97 0.17 0.48; H 2.95 1.15 1.98; C -2.03 -1.56 1.25; H -2.02 -1.65 2.33; C -1.45 -2.42 0.35; H -0.88 -3.31 0.59; C -1.70 -1.92 -1.00; H -1.34 -2.39 -1.91; C -2.41 -0.75 -0.92; H -2.75 -0.14 -1.76; C -2.63 -0.42 0.51; H -3.62 -0.06 0.82; Si -0.95 2.38 1.36; H -1.25 2.33 2.84; H -2.01 0.59 0.80; H 0.28 3.23 1.26; H -2.05 3.28 0.85"}]}], "rates": {"°C": [100, 200, 300, 400], "log10_rate_constant_cm3_per_molecule_and_s": {"ωB97M-V": [-48.7, -41.2, -36.3, -32.8], "PW6B95-D3(BJ)": [-46.1, -39.1, -34.6, -31.4], "PBE0-D3(BJ)": [-44.5, -37.9, -33.6, -30.5], "r²SCAN-D4": [-43.8, -37.4, -33.1, -30.1], "range": [4.9, 3.8, 3.2, 2.7]}, "ωB97M-V_log10_chance_per_collision": [-39.3, -31.9, -27.0, -23.6], "ωB97M-V_limited_at_300_°C_by": "a saddle", "ωB97M-V_tunnelling_factor_at_the_highest_saddle": [1.1, 1.0, 1.0, 1.0]}, "run_times": ["search over shapes, conformers and spins, with the learned potential OrbMol-v2, 2 runs (32 to 38 atoms): 139 to 230 s each on 16 vCPUs (AMD EPYC).", "ωB97X-D3(BJ) relaxations and vibrations, and single points in four functionals, in PySCF, 2 runs (32 to 38 atoms): 3,607 to 7,710 s each on 16 vCPUs (AMD EPYC).", "search over shapes, conformers and spins, with the learned potential OrbMol-v2, 2 runs (5 to 11 atoms): 13 to 20 s each on 4 vCPUs (AMD EPYC, Intel Xeon).", "ωB97X-D3(BJ) relaxations and vibrations, and single points in four functionals, in PySCF, 2 runs (5 to 11 atoms): 24 to 154 s each on 4 vCPUs (AMD EPYC).", "search for a reaction's path, with the learned potential OrbMol-v2 (43 atoms): 5,061 s on 16 vCPUs (AMD EPYC).", "ωB97X-D3(BJ) saddle search and vibrations, and single points in four functionals, in PySCF (43 atoms): 10,477 s on 32 vCPUs (AMD EPYC).", "search for a reaction's path, with the learned potential OrbMol-v2 (43 atoms): 2,952 s on 32 vCPUs (AMD EPYC)."]}